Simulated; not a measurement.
{"step": "NHNH* → NHN* + H*", "face": "W(110)", "method": "r²SCAN+rVV10 single points in two plane-wave PAW programs, our DFT code and VASP 6.6.1 (at 600 eV, mostly on its GW or hard potentials, with real-space projectors and from a rough start in RPBE), on a saddle and the minima on its two sides, as rev-vdW-DF2 made them from a learned potential's path. They share the slab of 64 atoms, the k-mesh and the smearing. Both values are without spin, so that they can be compared. rev-vdW-DF2 found no moment at the saddle, though r²SCAN may have a lower, magnetic state. The minima needn't be the lowest states of the reactants and products, and a star marks what is adsorbed. This tests the programs, and says nothing of the functional's own error.", "bonded": {"before": "N to 2 W (×2)", "top": "N to 3 W; H to 1 W; N to 2 W", "after": "N to 3 W; H to 3 W; N to 2 W"}, "top_above_the_minimum_before_it_eV": {"our DFT code": 1.196, "VASP": 1.191, "difference": "0.005 eV, 0.4% of their mean size"}, "top_above_the_minimum_after_it_eV": {"our DFT code": 1.71, "VASP": 1.713, "difference": "0.003 eV, 0.2% of their mean size"}, "run_times": ["r²SCAN+rVV10 single point on a slab in our DFT code, with a search for lower electronic states, 3 runs (68 atoms): 134 to 175 s each on 16 vCPUs (AMD EPYC, Intel Xeon)."]}